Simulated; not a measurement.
{"formula": "YMo2SiC", "space_group": "Cmcm", "property": "plasma frequency and Fermi velocity", "method": {"name": "r²SCAN", "program": "The DFT code and BoltzTraP2 26.3.1", "known_error": "In our tests on 28 metals, its plasma frequencies missed the measured ones by 13% in the median and were mostly too high, most of all in the magnets Fe and FeSn, at 1.7 and 2.6 times the measured."}, "notes": ["BoltzTraP2 interpolated the bands from 235 irreducible k-points. The sums over the Fermi surface are at 300 K, without spin–orbit coupling. The plasma frequency is Drude's, unscreened. All electrons are taken to have one mean free path λ, which isn't calculated. Correlations that make electrons heavier are left out."], "structure": {"cell": {"a": 3.707, "b": 11.368, "c": 7.648}, "sites": [["Y", "4c", 0, 0.4654, 0.25], ["Mo", "8f", 0, 0.1697, 0.0593], ["Si", "4c", 0, 0.7463, 0.25], ["C", "4a", 0, 0, 0]], "relaxed_in": "r²SCAN", "starting_structure": "a guess, made by putting other elements into another crystal's structure, and relaxing or resizing it with learned potentials"}, "values": {"plasma_frequency_eV": 3.31, "rms_fermi_velocity_1e5_m_per_s": 3.96, "resistivity_times_mean_free_path_1e-16_ohm_m2": 19.2, "lowest_plasma_frequency_eV": 1.82, "highest_plasma_frequency_eV": 4.69, "resistivity_times_mean_free_path_along_best_axis_1e-16_ohm_m2": 10.6, "resistivity_times_mean_free_path_along_worst_axis_1e-16_ohm_m2": 48.3}, "ground_state": {"method": "r²SCAN", "program": "dft", "energy_above_hull_meV_per_atom": 23, "magnetic_order": "none"}, "notes_on_the_results": {"notes": ["The plasma frequency is 4.69 eV along c, 2.76 along b and 1.82 along a, with a root mean square of 3.31. On their own k-mesh, these sums have 0.43 states per eV and atom at the Fermi level.", "The resistivity times λ is 10.6 × 10⁻¹⁶ Ω m² along c, 24.3 along b and 48.3 along a, with a harmonic mean of 19.2."]}, "run_times": {"this_property": ["r²SCAN single point with band energies, 3 runs (10 atoms, 288 k-points): from 7 s (bands at 88 k-points) to 13 s (bands at 320 k-points) on 16 vCPUs (AMD EPYC), summing to 28 s.", "BoltzTraP2, band interpolation and Boltzmann transport, 2 runs (10 atoms, 6 bands): 4 s (88 irreducible k-points) and 5 s (235 irreducible k-points) on 4 vCPUs (AMD EPYC).", "Together these used 8.1 vCPU-minutes."]}}